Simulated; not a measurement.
{"material": "Fm-3m NaI(100) on P-1 Ca₂V₂O₇(101)", "family": "junctions of semiconductors and insulators", "design": {"substrate": "Ca2V2O7", "film": "NaI", "fit": 1}, "method": "One abrupt interface between two stoichiometric slabs in vacuum, at 0 K, with the film strained to the substrate. Indices are on the axes of each space group's standard setting. Each crystal was relaxed beforehand in r²SCAN+rVV10 in VASP. The learned potential PET-MAD ranked its faces and endings, and with D3 chose the arrangement, and but for magnetic metals and some other magnets set the film's thinning and inner displacements and each slab's far face, which DFT holds as they are. r²SCAN+rVV10 in our DFT code (PAW, 480 eV, dipole correction) relaxed up to 6 Å on each side of the interface, and the same atoms of each slab alone, for up to three pairs of endings. The values are those of the pair with the highest work of separation less the cost of its two cuts, which is the potential's less what the bare slabs gain in DFT. Band edges are those of the unstrained bulk crystals in HSE06, plus any spin–orbit shift from r²SCAN in VASP, lined up by the atoms' potentials in each slab's middle, and followed to the interface along any field there.", "check_against_measurements": {"summary": "The valence offsets were compared with published measurements on 103 pairs, whatever face was measured, and the conduction offsets on 40, many of them derived from measured gaps. They were 0.91 and 0.93 eV off (root mean square). Half of the valence offsets were within 0.38 eV, but 19 missed by over 1 eV, and the worst by 3.9 eV. Sorted afterwards, those with a face that is said to be made neutral by a partly filled plane, or with a warning of a field, did no better than predicting no change, and those with a gap of over 6 eV were about 1.2 eV off. The work and the dipole are unchecked. About a fifth of the library was added after this comparison: most of its magnets, ordered alloys and semimetals, every crystal of over 24 atoms, and those with Pr, Nd or a noble gas.", "properties": {"valence offset": {"bar": "missed, with a mean error in a change of 0.92 eV, against a bar of 0.35 and 1.76 for predicting no change", "least_change_taken_as_resolved": "0.95 eV"}, "conduction offset": {"bar": "missed, with a mean error in a change of 0.70 eV, against a bar of 0.35 and 1.42 for predicting no change", "least_change_taken_as_resolved": "0.95 eV"}}}, "known_limit": "Our DFT code often warns that a k-mesh, which is shifted off Γ, lacks the crystal's symmetry. For 107 bulk crystals with that warning, the HSE06 gaps were within 0.1 eV of VASP's. Its effect on the slabs is untested.", "warnings": ["Nothing tests how far the two crystals would react in time, or whether this interface could be grown. Other faces, endings or oxygen contents can give very different values."], "substrate": {"formula": "Ca2V2O7", "space_group": "P-1", "lattice_lengths_A": [6.649, 6.915, 6.995], "face": "(101)", "cells_in_the_ending": 1, "outer_planes_before_relaxing": "CaO, V at 0.8 Å, O₂ at 1.3 Å, O₂ at 2.0 Å", "on_the_relaxed_bare_face": "each element's outermost atom lies at a depth of 0.0 Å for O, 0.7 Å for Ca and 1.2 Å for V", "hse06_gap_eV": 4.51, "r2scan_rvv10_gap_without_spin_orbit_coupling_eV": 3.19, "spin_orbit_coupling_included": false, "bare_ionisation_energy_eV": 7.41, "bare_electron_affinity_eV": 2.9}, "film": {"formula": "NaI", "space_group": "Fm-3m", "lattice_lengths_A": [6.381, 6.381, 6.381], "face": "(100)", "cells_in_the_ending": 1, "outer_planes_before_relaxing": "NaI, NaI at 3.2 Å", "on_the_relaxed_bare_face": "each element's outermost atom lies at a depth of 0.0 Å for I and 0.2 Å for Na", "note": "The lattice lengths are the unstrained crystal's, and the bare levels the strained film's.", "hse06_gap_eV": 4.47, "r2scan_rvv10_gap_without_spin_orbit_coupling_eV": 4.49, "spin_orbit_coupling_included": true, "bare_ionisation_energy_eV": 6.14, "bare_electron_affinity_eV": 1.67}, "fit": "5 cells of NaI(100) on 2 of Ca₂V₂O₇(101), with [031] along [1-1-1], in 99.8 Å² and 236 atoms; the film is strained by +2.2% and −4.0% in the plane and +0.7% along its normal", "values": {"valence_offset_eV": 1.7, "conduction_offset_eV": 1.65, "work_of_separation_J_per_m2": 0.32, "shortest_distance_across_A": 2.29, "interface_dipole_eV": 0.43, "alignment": "staggered (type II), with the lower conduction edge in Ca₂V₂O₇ and the higher valence edge in NaI"}, "standard_errors": {}, "definitions": {"valence_offset_eV": "The film's valence edge less the substrate's.", "conduction_offset_eV": "The film's conduction edge less the substrate's.", "work_of_separation_J_per_m2": "The energy to part the interface into two relaxed slabs, with the film still strained.", "shortest_distance_across_A": "The shortest distance between an atom of the substrate and one of the film.", "interface_dipole_eV": "How far joining raises the film's levels against the substrate's, from where a common vacuum level puts them."}, "search": ["the learned potential PET-MAD, with D3's dispersion, relaxed 32 placings, and has a work of separation of 0.38 J/m² for this one", "Ca₂V₂O₇ ends, before relaxing and in one cell of its face, in CaO, V at 0.8 Å, O₂ at 1.3 Å, O₂ at 2.0 Å", "NaI ends, before relaxing and in one cell of its face, in NaI, NaI at 3.2 Å"], "other_endings": [], "bonding": "shortest distance across 2.29 Å (Na–O, the film's atom first); contacts within 1.17 times their covalent radii and 0.7 Å of both atoms' shortest: Na–O 3.0 per nm² at 2.29–2.42 Å, I–Ca 3.0 per nm² at 3.19–3.35 Å, Na–Ca 1.0 per nm² at 3.56 Å", "structure": {"cell_A": [[6.591, 7.218, 0.0], [-7.24, 7.218, 0.0], [0.0, 0.0, 56.0]], "symbols": "O Ca V O O O O O Ca O V V O Ca O O O O O O V Ca Ca V O O O O O O Ca O V V O Ca O O O O O O V Ca Ca V O O O O O O Ca O V V O Ca O O O O O O V Ca Ca V O O O O O O Ca O V V O Ca O O O O O V Ca O O Ca V O O O O O Ca O V V O Ca O O O O O O V Ca Ca V O O O O O O Ca O V V O Ca O O O O O O V Ca Ca V O O O O O O Ca O V V O Ca O O O O O O V Ca Ca V O O O O O O Ca O V V O Ca O O O O O V Ca O Na I Na I Na I Na I Na I Na I Na I Na I Na I Na I Na I Na I Na I Na I Na I Na I Na I Na I Na I Na I Na I Na I Na I Na I Na I Na I Na I Na I Na I Na I", "substrate_atoms": 176, "positions_from_the_learned_potential_A": [[-3.51, 8.33, 6.9], [-1.39, 8.44, 7.66], [-4.68, 8.08, 8.07], [1.13, 1.81, 7.92], [1.92, 6.48, 8.32], [5.55, 6.73, 9.02], [-1.7, 10.18, 9.09], [-3.86, 8.45, 9.68], [0.79, 3.17, 9.9], [3.06, 3.96, 9.95], [-3.04, 9.96, 10.13], [-1.0, 13.89, 10.54], [0.4, 5.37, 10.68], [2.72, 6.16, 10.63], [0.49, 0.95, 10.92], [4.93, 6.44, 11.64], [-2.48, 9.87, 11.71], [0.95, 3.08, 12.21], [-4.64, 7.59, 12.41], [2.96, 4.83, 12.72], [-5.97, 8.56, 12.76], [-1.93, 11.72, 13.0], [-2.57, 8.11, 13.33], [1.78, 4.04, 13.57], [0.08, 0.57, 13.6], [0.45, 5.01, 13.9], [-5.13, 9.51, 14.12], [-2.06, 10.02, 14.65], [4.69, 6.18, 14.74], [2.57, 4.4, 15.4], [-0.03, 6.47, 15.62], [2.29, 7.17, 15.67], [3.38, 5.88, 15.83], [-1.46, 9.98, 16.24], [-0.04, 1.48, 16.4], [-4.96, 9.4, 16.45], [-0.64, 11.46, 16.67], [-2.77, 9.68, 17.33], [3.99, 5.85, 17.42], [0.14, 6.35, 17.95], [1.8, 3.63, 18.18], [-4.74, 8.08, 18.47], [0.47, 4.6, 18.5], [-2.42, 7.76, 18.74], [-3.38, 11.36, 19.08], [-5.94, 7.29, 19.31], [-1.05, 11.04, 19.34], [-0.03, 1.05, 19.64], [1.31, 5.55, 19.86], [4.37, 6.05, 20.39], [-3.03, 9.43, 20.48], [-5.15, 7.66, 21.14], [-0.83, 9.72, 21.36], [1.81, 3.2, 21.41], [-4.34, 9.13, 21.57], [4.98, 6.01, 21.99], [-1.17, 11.95, 22.14], [1.47, 5.43, 22.2], [-1.13, 7.49, 22.42], [3.66, 5.72, 23.08], [-3.73, 9.1, 23.16], [-0.67, 9.6, 23.69], [1.0, 6.88, 23.92], [1.69, 4.11, 24.21], [-0.01, 0.64, 24.24], [-3.22, 11.01, 24.48], [-3.83, 7.36, 24.74], [0.49, 3.34, 25.05], [5.41, 7.07, 25.1], [-1.15, 11.54, 25.39], [0.81, 1.59, 25.61], [-3.32, 9.23, 26.08], [3.46, 5.41, 26.2], [1.26, 3.7, 26.89], [-1.61, 12.96, 27.17], [1.09, 6.5, 27.11], [2.14, 5.17, 27.3], [-2.78, 9.18, 27.67], [-1.62, 7.98, 27.86], [0.97, 1.54, 27.9], [-1.93, 10.71, 28.07], [-4.12, 8.98, 28.69], [2.78, 5.05, 28.83], [-0.84, 12.52, 29.8], [0.52, 3.03, 30.1], [-1.11, 10.88, 29.69], [2.81, 3.36, 30.32], [-2.19, 10.33, 30.84], [3.4, 8.33, 6.9], [-1.07, 1.22, 7.66], [2.24, 8.08, 8.07], [0.8, 9.03, 7.92], [-5.0, 6.48, 8.32], [-1.37, 6.73, 9.02], [-1.38, 2.96, 9.09], [3.05, 8.45, 9.68], [0.47, 10.39, 9.9], [-3.86, 3.96, 9.95], [-2.71, 2.74, 10.13], [-0.68, 6.68, 10.54], [0.08, 12.59, 10.68], [-4.19, 6.16, 10.63], [0.17, 8.17, 10.92], [-1.99, 6.44, 11.64], [-2.15, 2.65, 11.71], [0.62, 10.3, 12.21], [2.27, 7.59, 12.41], [-3.96, 4.83, 12.72], [0.95, 8.56, 12.76], [-1.61, 4.5, 13.0], [4.34, 8.11, 13.33], [1.46, 11.26, 13.57], [-0.25, 7.78, 13.6], [0.12, 12.23, 13.9], [1.79, 9.51, 14.12], [-1.74, 2.8, 14.65], [-2.22, 6.18, 14.74], [-4.35, 4.4, 15.4], [-0.35, 13.68, 15.62], [-4.63, 7.17, 15.67], [-3.53, 5.88, 15.83], [-1.13, 2.76, 16.24], [-0.36, 8.69, 16.4], [1.95, 9.4, 16.45], [-0.32, 4.24, 16.67], [-2.44, 2.46, 17.33], [-2.93, 5.85, 17.42], [-0.19, 13.57, 17.95], [1.48, 10.85, 18.18], [2.17, 8.08, 18.47], [0.14, 11.82, 18.5], [4.5, 7.76, 18.74], [-3.06, 4.14, 19.08], [0.98, 7.29, 19.31], [-0.73, 3.82, 19.34], [-0.36, 8.27, 19.64], [0.98, 12.76, 19.86], [-2.54, 6.05, 20.39], [3.89, 9.43, 20.48], [1.76, 7.66, 21.14], [-0.51, 2.5, 21.36], [1.48, 10.42, 21.41], [2.58, 9.13, 21.57], [-1.94, 6.01, 21.99], [-0.84, 4.73, 22.14], [-5.45, 5.43, 22.2], [5.79, 7.49, 22.42], [-3.25, 5.72, 23.08], [3.18, 9.1, 23.16], [-0.35, 2.38, 23.69], [-5.92, 6.88, 23.92], [1.37, 11.33, 24.21], [-0.34, 7.85, 24.24], [-2.9, 3.79, 24.48], [3.07, 7.34, 24.78], [0.16, 10.56, 25.04], [-1.51, 7.06, 25.09], [-0.84, 4.3, 25.4], [0.5, 8.81, 25.59], [3.6, 9.2, 26.16], [-3.51, 5.48, 26.17], [0.95, 10.94, 26.88], [-1.28, 5.78, 27.12], [-5.93, 6.5, 27.22], [-4.81, 5.21, 27.28], [4.17, 9.14, 27.74], [5.33, 7.93, 27.95], [0.72, 8.66, 27.85], [-1.6, 3.45, 28.16], [2.86, 8.93, 28.79], [-4.13, 5.12, 28.79], [-0.44, 5.54, 29.35], [0.32, 9.96, 29.71], [-0.85, 4.01, 29.74], [2.42, 10.67, 30.21], [-2.06, 3.99, 30.93], [3.65, 4.97, 48.91], [2.13, 7.86, 49.1], [2.14, 7.86, 45.87], [3.64, 4.97, 45.8], [3.64, 4.97, 42.63], [2.13, 7.86, 42.63], [2.13, 7.86, 39.42], [3.64, 4.97, 39.42], [3.66, 4.98, 36.17], [2.1, 7.89, 36.35], [2.09, 7.82, 33.32], [3.42, 5.04, 32.99], [0.62, 10.75, 48.91], [-0.89, 13.63, 49.1], [-0.89, 13.63, 45.87], [0.62, 10.75, 45.8], [0.62, 10.74, 42.63], [-0.9, 13.63, 42.63], [-0.9, 13.63, 39.42], [0.62, 10.74, 39.42], [0.61, 10.8, 36.23], [-0.86, 13.58, 36.25], [-0.92, 13.59, 31.84], [0.89, 10.89, 33.02], [-4.78, 7.86, 48.91], [0.95, 3.53, 49.1], [0.95, 3.53, 45.87], [-4.78, 7.86, 45.8], [-4.79, 7.86, 42.63], [0.94, 3.53, 42.63], [0.94, 3.53, 39.42], [-4.79, 7.86, 39.42], [-4.82, 7.86, 35.9], [0.92, 3.55, 36.21], [0.62, 3.51, 33.0], [-4.85, 8.09, 32.62], [-0.57, 6.42, 48.91], [-2.08, 9.3, 49.1], [-2.08, 9.3, 45.87], [-0.57, 6.42, 45.8], [-0.57, 6.41, 42.63], [-2.09, 9.3, 42.63], [-2.09, 9.3, 39.42], [-0.57, 6.41, 39.42], [-0.59, 6.45, 36.18], [-2.11, 9.33, 36.14], [-1.98, 9.35, 32.87], [-0.54, 6.57, 33.0], [-1.75, 2.09, 48.91], [-3.27, 4.97, 49.1], [-3.27, 4.97, 45.87], [-1.76, 2.09, 45.8], [-1.76, 2.08, 42.63], [-3.27, 4.97, 42.63], [-3.27, 4.97, 39.42], [-1.76, 2.08, 39.42], [-1.7, 1.97, 36.27], [-3.24, 4.97, 36.22], [-2.77, 4.67, 33.1], [4.84, 8.89, 33.2]], "relaxed_positions_A": [[-3.51, 8.33, 6.9], [-1.39, 8.44, 7.66], [-4.68, 8.08, 8.07], [1.13, 1.81, 7.92], [1.92, 6.48, 8.32], [5.55, 6.73, 9.02], [-1.7, 10.18, 9.09], [-3.86, 8.45, 9.68], [0.79, 3.17, 9.9], [3.06, 3.96, 9.95], [-3.04, 9.96, 10.13], [-1.0, 13.89, 10.54], [0.4, 5.37, 10.68], [2.72, 6.16, 10.63], [0.49, 0.95, 10.92], [4.93, 6.44, 11.64], [-2.48, 9.87, 11.71], [0.95, 3.08, 12.21], [-4.64, 7.59, 12.41], [2.96, 4.83, 12.72], [-5.97, 8.56, 12.76], [-1.93, 11.72, 13.0], [-2.57, 8.11, 13.33], [1.78, 4.04, 13.57], [0.08, 0.57, 13.6], [0.45, 5.01, 13.9], [-5.13, 9.51, 14.12], [-2.06, 10.02, 14.65], [4.69, 6.18, 14.74], [2.57, 4.4, 15.4], [-0.03, 6.47, 15.62], [2.29, 7.17, 15.67], [3.38, 5.88, 15.83], [-1.46, 9.98, 16.24], [-0.04, 1.48, 16.4], [-4.96, 9.4, 16.45], [-0.64, 11.46, 16.67], [-2.77, 9.68, 17.33], [3.99, 5.85, 17.42], [0.14, 6.35, 17.95], [1.8, 3.63, 18.18], [-4.74, 8.08, 18.47], [0.47, 4.6, 18.5], [-2.42, 7.76, 18.74], [-3.38, 11.36, 19.08], [-5.94, 7.29, 19.31], [-1.05, 11.04, 19.34], [-0.03, 1.05, 19.64], [1.31, 5.55, 19.86], [4.37, 6.05, 20.39], [-3.03, 9.43, 20.48], [-5.15, 7.66, 21.14], [-0.83, 9.72, 21.36], [1.81, 3.2, 21.41], [-4.34, 9.13, 21.57], [4.98, 6.01, 21.99], [-1.17, 11.95, 22.14], [1.47, 5.43, 22.2], [-1.13, 7.49, 22.42], [3.66, 5.72, 23.08], [-3.73, 9.1, 23.16], [-0.67, 9.6, 23.69], [1.0, 6.88, 23.92], [1.69, 4.11, 24.21], [-0.01, 0.64, 24.24], [-3.22, 11.01, 24.48], [-3.85, 7.36, 24.78], [0.49, 3.34, 25.05], [5.4, 7.07, 25.09], [-1.15, 11.55, 25.37], [0.81, 1.59, 25.61], [-3.32, 9.24, 26.06], [3.47, 5.4, 26.2], [1.26, 3.69, 26.88], [-1.61, 12.97, 27.16], [1.11, 6.5, 27.1], [2.14, 5.16, 27.3], [-2.77, 9.19, 27.65], [-1.63, 7.97, 27.84], [0.96, 1.53, 27.93], [-1.92, 10.71, 28.05], [-4.11, 9.0, 28.68], [2.79, 5.03, 28.82], [-0.88, 12.53, 29.8], [0.52, 3.0, 29.99], [-1.12, 10.89, 29.69], [2.78, 3.35, 30.35], [-2.22, 10.31, 30.81], [3.4, 8.33, 6.9], [-1.07, 1.22, 7.66], [2.24, 8.08, 8.07], [0.8, 9.03, 7.92], [-5.0, 6.48, 8.32], [-1.37, 6.73, 9.02], [-1.38, 2.96, 9.09], [3.05, 8.45, 9.68], [0.47, 10.39, 9.9], [-3.86, 3.96, 9.95], [-2.71, 2.74, 10.13], [-0.68, 6.68, 10.54], [0.08, 12.59, 10.68], [-4.19, 6.16, 10.63], [0.17, 8.17, 10.92], [-1.99, 6.44, 11.64], [-2.15, 2.65, 11.71], [0.62, 10.3, 12.21], [2.27, 7.59, 12.41], [-3.96, 4.83, 12.72], [0.95, 8.56, 12.76], [-1.61, 4.5, 13.0], [4.34, 8.11, 13.33], [1.46, 11.26, 13.57], [-0.25, 7.78, 13.6], [0.12, 12.23, 13.9], [1.79, 9.51, 14.12], [-1.74, 2.8, 14.65], [-2.22, 6.18, 14.74], [-4.35, 4.4, 15.4], [-0.35, 13.68, 15.62], [-4.63, 7.17, 15.67], [-3.53, 5.88, 15.83], [-1.13, 2.76, 16.24], [-0.36, 8.69, 16.4], [1.95, 9.4, 16.45], [-0.32, 4.24, 16.67], [-2.44, 2.46, 17.33], [-2.93, 5.85, 17.42], [-0.19, 13.57, 17.95], [1.48, 10.85, 18.18], [2.17, 8.08, 18.47], [0.14, 11.82, 18.5], [4.5, 7.76, 18.74], [-3.06, 4.14, 19.08], [0.98, 7.29, 19.31], [-0.73, 3.82, 19.34], [-0.36, 8.27, 19.64], [0.98, 12.76, 19.86], [-2.54, 6.05, 20.39], [3.89, 9.43, 20.48], [1.76, 7.66, 21.14], [-0.51, 2.5, 21.36], [1.48, 10.42, 21.41], [2.58, 9.13, 21.57], [-1.94, 6.01, 21.99], [-0.84, 4.73, 22.14], [-5.45, 5.43, 22.2], [5.79, 7.49, 22.42], [-3.25, 5.72, 23.08], [3.18, 9.1, 23.16], [-0.35, 2.38, 23.69], [-5.92, 6.88, 23.92], [1.37, 11.33, 24.21], [-0.34, 7.85, 24.24], [-2.9, 3.79, 24.48], [3.05, 7.33, 24.82], [0.17, 10.57, 25.05], [-1.52, 7.06, 25.08], [-0.84, 4.3, 25.38], [0.49, 8.81, 25.59], [3.58, 9.22, 26.13], [-3.51, 5.47, 26.18], [0.94, 10.92, 26.87], [-1.28, 5.78, 27.1], [-5.92, 6.5, 27.23], [-4.82, 5.2, 27.29], [4.17, 9.16, 27.71], [5.31, 7.94, 27.91], [0.71, 8.64, 27.86], [-1.61, 3.47, 28.12], [2.86, 8.95, 28.77], [-4.16, 5.07, 28.81], [-0.42, 5.54, 29.31], [0.31, 9.98, 29.7], [-0.85, 4.01, 29.7], [2.42, 10.64, 30.26], [-2.06, 4.0, 30.88], [3.68, 4.97, 48.98], [2.16, 7.85, 49.17], [2.16, 7.85, 45.94], [3.67, 4.96, 45.87], [3.67, 4.96, 42.7], [2.16, 7.85, 42.7], [2.16, 7.85, 39.49], [3.67, 4.96, 39.49], [3.68, 4.98, 36.27], [2.12, 7.88, 36.4], [2.11, 7.85, 33.37], [3.45, 5.03, 33.02], [0.65, 10.74, 48.98], [-0.86, 13.63, 49.17], [-0.86, 13.63, 45.94], [0.65, 10.74, 45.87], [0.64, 10.74, 42.7], [-0.87, 13.62, 42.7], [-0.87, 13.62, 39.49], [0.64, 10.74, 39.49], [0.63, 10.79, 36.32], [-0.84, 13.58, 36.27], [-0.95, 13.57, 31.88], [0.87, 10.9, 33.04], [-4.75, 7.85, 48.98], [0.97, 3.52, 49.17], [0.97, 3.52, 45.94], [-4.76, 7.85, 45.87], [-4.76, 7.85, 42.7], [0.97, 3.52, 42.7], [0.97, 3.52, 39.49], [-4.76, 7.85, 39.49], [-4.78, 7.83, 36.05], [0.96, 3.52, 36.3], [0.7, 3.51, 33.24], [-4.84, 8.04, 32.51], [-0.54, 6.41, 48.98], [-2.05, 9.3, 49.17], [-2.05, 9.3, 45.94], [-0.54, 6.41, 45.87], [-0.54, 6.4, 42.7], [-2.06, 9.29, 42.7], [-2.06, 9.29, 39.49], [-0.54, 6.4, 39.49], [-0.57, 6.45, 36.25], [-2.08, 9.32, 36.14], [-1.98, 9.35, 32.88], [-0.5, 6.56, 33.01], [-1.73, 2.08, 48.98], [-3.24, 4.96, 49.17], [-3.24, 4.97, 45.94], [-1.73, 2.08, 45.87], [-1.73, 2.07, 42.7], [-3.25, 4.96, 42.7], [-3.25, 4.96, 39.49], [-1.73, 2.07, 39.49], [-1.69, 1.97, 36.33], [-3.21, 4.95, 36.23], [-2.78, 4.72, 33.08], [4.87, 8.91, 33.18]], "largest_force_eV_per_A": 0.076}, "run_times": ["structure search with the learned potential PET-MAD and D3 (236 atoms): 440 s on 16 vCPUs (AMD EPYC).", "r²SCAN+rVV10 potentials and edges of a bulk crystal in our DFT code, 2 runs (2 to 22 atoms): 7 to 8 s each on 16 vCPUs (AMD EPYC, Intel Xeon).", "HSE06 band edges of a bulk crystal in our DFT code (22 atoms): 12 s on 60 vCPUs (AMD EPYC).", "HSE06 band edges of a bulk crystal in our DFT code (2 atoms): 5 s on 16 vCPUs (AMD EPYC).", "r²SCAN+rVV10 relaxation of a slab in our DFT code, 3 runs (60 to 236 atoms): 37 to 1,024 s each on 16 vCPUs (AMD EPYC).", "r²SCAN+rVV10 single point of a slab in our DFT code, 3 runs (60 to 236 atoms): 30 to 288 s each on 16 vCPUs (AMD EPYC)."]}